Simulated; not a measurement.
{"material": "amorphous Si₆₂Mg₃₁Ti₇ oxide", "family": "silicate, aluminate and oxynitride glasses", "design": {"Al": 0, "Mg": 31, "Sr": 0, "La": 0, "Y": 0, "Sc": 0, "Ta": 0, "Ti": 7, "nitrogen": 0}, "nominal_atomic_percent": {"Si": 23.05, "Mg": 11.52, "Ti": 2.6, "O": 62.83}, "method": "One small cell of this glass, which a learned potential quenched from the melt. r²SCAN in the DFT code relaxed the atoms without spin, in a cell whose volume the potential had set, and HSE06 was run on the result. A gap lies between a cell's highest filled and lowest empty levels at Γ, so tail and defect states count. The formation energy is from the elements' crystals and O₂ and N₂ molecules, with no correction. The quench is many orders of magnitude faster than any real melt's, and the glass has no hydrogen or pores, so a deposited film may be denser or lighter. This composition may crystallise or unmix when it is really melted.", "check_against_measurements": "None of these values has been checked against measurements.", "atoms_in_the_cell": {"Mg": 9, "O": 49, "Si": 18, "Ti": 2}, "shows_crystalline_order": false, "formation_energy_ev_per_atom": -2.919, "r2scan_gap_ev": 3.257, "hse06_gap_ev": 4.592, "relaxation": {"converged": true, "steps": 6, "energy_change_ev": -0.088, "largest_force_left_ev_per_angstrom": 0.044}, "structure_from_the_learned_potential": {"cubic_cell_side_angstrom": 10.227, "positions_angstrom": {"Mg": [[2.642, 10.041, 1.54], [10.064, 2.905, 8.262], [2.089, 7.097, 2.489], [1.854, 5.377, 8.281], [7.602, 4.861, 9.846], [4.888, 7.898, 2.486], [0.31, 6.26, 5.806], [6.944, 7.193, 5.217], [7.259, 5.421, 2.982]], "O": [[1.551, 8.996, 2.887], [3.134, 1.691, 8.763], [8.015, 6.743, 8.891], [0.769, 0.272, 4.975], [7.972, 3.75, 3.976], [2.925, 6.838, 8.802], [8.298, 5.553, 1.328], [3.63, 4.129, 4.322], [5.708, 0.858, 4.556], [10.01, 8.594, 8.054], [6.062, 6.713, 7.018], [1.988, 5.27, 6.213], [1.944, 1.477, 0.827], [0.022, 5.982, 7.743], [3.447, 7.551, 1.138], [8.672, 3.137, 9.577], [5.06, 0.211, 8.076], [1.494, 3.595, 9.206], [5.243, 4.645, 2.289], [5.917, 5.607, 4.52], [8.611, 5.894, 5.255], [0.647, 8.158, 5.395], [9.167, 9.141, 3.567], [3.748, 3.394, 0.481], [3.338, 9.396, 9.73], [6.874, 10.029, 2.382], [6.464, 3.255, 0.516], [8.612, 8.17, 1.327], [2.216, 2.715, 5.907], [5.373, 7.633, 9.589], [8.339, 2.047, 1.833], [5.177, 1.951, 2.255], [0.046, 2.539, 3.728], [7.2, 0.985, 6.902], [9.53, 3.492, 6.215], [2.53, 9.787, 7.282], [4.31, 9.758, 2.63], [0.03, 6.853, 10.146], [6.851, 7.526, 3.085], [3.743, 6.616, 3.466], [4.349, 4.359, 6.823], [0.204, 1.184, 7.204], [7.194, 9.074, 5.32], [7.097, 8.918, 8.225], [6.997, 4.184, 6.538], [8.222, 1.265, 4.514], [7.21, 0.934, 9.646], [5.992, 5.067, 8.834], [0.273, 6.492, 2.515]], "Si": [[2.49, 2.548, 10.007], [5.504, 0.535, 2.978], [6.663, 0.236, 8.248], [6.54, 7.414, 8.475], [7.74, 2.218, 0.294], [9.443, 6.726, 1.342], [3.505, 0.18, 8.429], [0.478, 9.135, 4.068], [8.702, 2.348, 3.402], [3.045, 4.132, 5.838], [4.58, 5.276, 3.714], [3.725, 7.74, 9.801], [7.875, 8.753, 2.656], [9.636, 7.129, 8.67], [5.781, 5.014, 7.266], [5.072, 3.282, 1.368], [8.268, 4.331, 5.552], [7.084, 0.422, 5.357]], "Ti": [[0.765, 9.655, 6.862], [0.562, 2.116, 5.481]]}}, "structure_relaxed_by_dft": {"cubic_cell_side_angstrom": 10.227, "positions_angstrom": {"Mg": [[2.618, 10.095, 1.568], [10.08, 2.907, 8.255], [2.089, 7.094, 2.46], [1.885, 5.389, 8.267], [7.587, 4.866, 9.855], [4.871, 7.896, 2.515], [0.303, 6.244, 5.812], [6.944, 7.208, 5.222], [7.262, 5.427, 2.979]], "O": [[1.547, 8.994, 2.873], [3.165, 1.679, 8.782], [8.014, 6.745, 8.887], [0.785, 0.253, 4.974], [7.981, 3.731, 3.959], [2.947, 6.851, 8.784], [8.289, 5.583, 1.326], [3.634, 4.107, 4.316], [5.711, 0.878, 4.55], [10.023, 8.576, 8.042], [6.086, 6.697, 7.04], [1.993, 5.284, 6.189], [1.932, 1.516, 0.833], [0.021, 5.961, 7.753], [3.497, 7.49, 1.138], [8.682, 3.136, 9.584], [5.043, 0.139, 8.056], [1.518, 3.596, 9.176], [5.242, 4.65, 2.299], [5.926, 5.612, 4.509], [8.614, 5.878, 5.243], [0.626, 8.151, 5.386], [9.162, 9.13, 3.561], [3.748, 3.421, 0.467], [3.344, 9.383, 9.768], [6.873, 10.04, 2.4], [6.489, 3.278, 0.563], [8.598, 8.191, 1.307], [2.19, 2.727, 5.913], [5.4, 7.636, 9.56], [8.352, 2.024, 1.826], [5.146, 1.947, 2.234], [0.054, 2.514, 3.721], [7.163, 1.027, 6.907], [9.54, 3.487, 6.194], [2.476, 9.768, 7.338], [4.305, 9.761, 2.622], [0.036, 6.855, 10.155], [6.859, 7.545, 3.105], [3.723, 6.6, 3.491], [4.338, 4.392, 6.815], [0.184, 1.172, 7.18], [7.191, 9.091, 5.379], [7.15, 8.953, 8.213], [6.998, 4.176, 6.525], [8.248, 1.25, 4.535], [7.162, 0.966, 9.643], [5.982, 4.967, 8.84], [0.252, 6.533, 2.532]], "Si": [[2.497, 2.557, 9.999], [5.493, 0.547, 2.974], [6.643, 0.256, 8.241], [6.573, 7.462, 8.456], [7.736, 2.232, 0.293], [9.438, 6.753, 1.345], [3.491, 0.155, 8.465], [0.473, 9.123, 4.056], [8.705, 2.323, 3.397], [3.043, 4.137, 5.826], [4.577, 5.268, 3.722], [3.753, 7.725, 9.798], [7.872, 8.764, 2.638], [9.646, 7.121, 8.677], [5.787, 4.993, 7.282], [5.065, 3.301, 1.364], [8.269, 4.319, 5.54], [7.071, 0.433, 5.37]], "Ti": [[0.75, 9.64, 6.849], [0.558, 2.09, 5.465]]}}, "run_times": ["a learned potential's quench at 7 K/ps in LAMMPS, 4 melts to a run, 4 runs (398 to 401 atoms): 3,103 to 3,426 s each on 4 vCPUs (AMD EPYC).", "a learned potential's quench of 6 small cells in LAMMPS (78 atoms): 155 s on 4 vCPUs (AMD EPYC).", "r²SCAN relaxation, 6 runs (78 atoms): 21 to 88 s each on 16 vCPUs (AMD EPYC, Intel Xeon).", "r²SCAN single point, 6 runs (78 atoms): 5 to 12 s each on 16 vCPUs (AMD EPYC, Intel Xeon).", "HSE06 single point, 6 runs (78 atoms): 14 to 20 s each on 16 vCPUs (AMD EPYC, Intel Xeon)."]}